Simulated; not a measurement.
{"property": "how strain changes a point defect's energies", "host": "polar Hf0.5Zr0.5O2 with its cations ordered", "formula": "HfZrO4", "defect": "La on a site of Zr paired with Y on a site of Zr", "symbol": "La_Zr–Y_Zr", "method": "Plane-wave PAW DFT, in a supercell of 144 sites with one k-point away from Γ, Gaussian smearing of 0.01 eV and no symmetry, at 0 K and without vibrations, dispersion or spin–orbit coupling. Each charge starts from its own lowest site, structure and spin, which a search of many sites, rebonded shapes and random moves had found in r²SCAN and HSE06, without strain and with an older build. At the charge 0 the start is instead a lower state that another HSE06 run had found. HSE06 relaxed the atoms to 0.005 eV/Å without strain, and to 0.01 at each strain of the series. DD-r²SCAN and r²SCAN each moved the atoms again, without strain. Each method has its own lattice and elastic constants, and its cutoff's middle is 510 eV in HSE06, 570 eV in DD-r²SCAN and 570 eV in r²SCAN. DD-r²SCAN is a dielectric-dependent global hybrid on r²SCAN, whose 20.5% of exact exchange is the inverse of r²SCAN's optical permittivity. Each relaxed cell was searched for lower electronic states. A strained one starts from the unstrained structure and magnetic order, so another form may come lower under strain. Dipoles come from the stress less the perfect supercell's, averaged over the defect's own symmetry. Charged formation energies have Kumagai and Oba's correction, with r²SCAN's static permittivity and its slope in the strain. Their dipoles take the band edge's own slope, in place of the program's estimated offset.", "known_error": "Against measurements, and as a share of their mean size, HSE06 missed the volumes of 12 dopants in Si, Ge, GaAs and diamond by 20% on average, the pressure shifts of 16 levels in Si, Ge, GaAs and InP by 19%, and the traceless dipoles of 6 defects in Si and diamond by 26%, with every clear sign right. Most of those levels' shifts are largely the band's own. No other host was checked, and so no oxide or nitride.", "definitions": "Strain and stress are positive in tension. The conventional cell's a lies along x and its b in the plane of x and y, and tensors are listed as xx, yy, zz, yz, xz and xy. The elastic dipole is minus the formation energy's slope in the strain, with the atoms' chemical potentials fixed. The relaxation volume is that energy's slope in the pressure, where 1 Å³ is 6.24 meV/GPa. It's the crystal's change of volume at a fixed number of sites. An atom's listed neighbours are only its nearest, and may leave out bonds that are over about a tenth longer. A charged defect's values depend on where its electrons go, and have the Fermi level tied to the valence band's top unless they name the conduction band. Where a strain splits either edge, dipoles and slopes take its mean, while the series takes the highest valence state and the lowest conduction one. Under biaxial strain the crystal is a film on the named plane with a free face, and under uniaxial stress a bar along the named direction with free sides, both by linear elasticity. The values hold only for the printed form and its copies under the host's symmetry. Any form on an unlike site or along an unlike bond wasn't strained, though it can lie close in energy and have slopes of the other sign.", "notes": ["At the charge -2: In the search this pair lay above its separated parts at every Fermi level, so it isn't bound, and would last only while they can't move.", "By the search and further runs it can also take the charge +1 and +2, at which it wasn't strained."], "host_crystal": {"space_group": "Pc", "a_b_c_Å": {"HSE06": [5.256, 5.046, 5.072], "DD-r²SCAN": [5.242, 5.034, 5.059], "r²SCAN": [5.265, 5.051, 5.078]}, "β_in_HSE06_degrees": 90.2, "volume_per_atom_Å3": {"HSE06": 11.21, "DD-r²SCAN": 11.13, "r²SCAN": 11.25}, "bulk_modulus_GPa": {"HSE06": 215, "DD-r²SCAN": 227, "r²SCAN": 214}, "elastic_constants_in_HSE06_GPa": {"C11": 370, "C12": 141, "C13": 105, "C22": 415, "C23": 132, "C25": 3, "C33": 406, "C35": 3, "C44": 95, "C46": -2, "C55": 88, "C66": 130}, "band_gap_eV": {"HSE06": 5.63, "DD-r²SCAN": 6.36, "r²SCAN": 4.47}, "gap_under_pressure_meV_per_GPa": {"HSE06": 10.9, "DD-r²SCAN": 13.5, "r²SCAN": 13.0}, "dipole_to_add_per_unit_charge_for_the_conduction_band_in_HSE06_eV": [-0.3, 3.6, 4.3, 0.0, 0.6, 0.0]}, "states": [{"charge": 0, "net_spin_μB": 0, "structure_in_HSE06": {"point_group_within_0.1_Å": "1", "in_words": "One Y has 8 O at 2.10 to 2.58 Å, and lies 0.43 Å from a site of Zr, which in the perfect crystal has 7 neighbours at a mean 2.16 Å. One La has 7 O at 2.29 to 2.49 Å and 1 O at 2.85 Å, and lies 0.25 Å from a site of Zr, which in the perfect crystal has 7 neighbours at a mean 2.16 Å. The host's other largest moves are O by 0.73 Å and O by 0.36 Å.", "nearest_atoms_Å": ["Y 1.41 1.19 0.11", "La -1.41 -1.19 -0.11", "O 2.61 2.45 1.29", "O 1.90 -0.58 -0.93", "O 0.33 0.14 1.72", "O -0.59 1.02 -0.92", "O -0.05 -2.49 1.20", "O 2.74 2.37 -1.41", "O -3.38 -0.26 -0.98", "O -2.23 -0.30 1.92", "O -0.12 2.35 -1.30", "O 0.11 -2.49 -1.49", "O -0.14 2.72 1.22", "O -2.81 -2.75 1.18", "O -2.68 -2.80 -1.46", "O 3.00 -0.23 1.55"]}, "Bader_charges_and_volumes_in_HSE06": "Y +2.25 e and 11.2 Å³; La +2.20 e and 16.6 Å³; the perfect host's Hf +2.78 e and 9.7 Å³; the perfect host's O -1.38 e and 11.9 Å³; the perfect host's Zr +2.74 e and 9.8 Å³", "elastic_dipole_eV": {"HSE06": [23.1, 25.0, 28.8, 2.0, -1.0, -2.2], "DD-r²SCAN": [23.9, 25.8, 29.0, 2.2, -0.9, -2.4], "r²SCAN": [22.5, 24.4, 27.8, 2.1, -1.0, -2.3]}, "relaxation_volume_Å3": {"HSE06": 19.0, "DD-r²SCAN": 18.6, "r²SCAN": 18.6}, "slopes_of_the_formation_energy": {"meV_per_%_of_biaxial_strain": {"(0 0 1)": {"HSE06": -313, "DD-r²SCAN": -322, "r²SCAN": -302}}, "meV_per_%_of_strain_under_uniaxial_stress": {"[1 0 0]": {"HSE06": -111, "DD-r²SCAN": -110, "r²SCAN": -104}}}}, {"charge": -2, "net_spin_μB": 0, "structure_in_HSE06": {"point_group_within_0.1_Å": "1", "in_words": "One La has 7 O at 2.23 to 2.45 Å, and lies on a site of Zr, which in the perfect crystal has 7 neighbours at a mean 2.16 Å. One Y has 7 O at 2.13 to 2.40 Å, and lies on a site of Zr, which in the perfect crystal has 7 neighbours at a mean 2.16 Å.", "nearest_atoms_Å": ["Y 1.30 1.25 0.01", "La -1.30 -1.25 -0.01", "O 2.15 3.00 -0.86", "O 2.71 0.11 1.28", "O -0.49 -3.15 -0.86", "O 0.24 -0.11 -1.44", "O 0.08 -0.09 1.41", "O -0.61 2.23 -0.83", "O 0.58 2.29 1.92", "O 2.91 0.10 -1.35", "O -3.29 -2.27 -0.87", "O -2.04 -2.23 2.06", "O -2.57 0.29 -1.39", "O -2.72 0.24 1.32"]}, "Bader_charges_and_volumes_in_HSE06": "La +2.18 e and 16.0 Å³; Y +2.27 e and 11.4 Å³", "elastic_dipole_eV": {"HSE06": [20.5, 34.7, 32.9, 1.3, -2.3, -0.6], "DD-r²SCAN": [21.9, 36.0, 33.9, 1.3, -2.6, -0.6], "r²SCAN": [20.3, 33.9, 32.2, 1.2, -2.4, -0.6]}, "relaxation_volume_Å3": {"HSE06": 21.4, "DD-r²SCAN": 21.4, "r²SCAN": 21.3}, "relaxation_volume_with_the_Fermi_level_at_the_conduction_band_Å3": {"HSE06": 17.9, "DD-r²SCAN": 17.1, "r²SCAN": 17.1}, "slopes_of_the_formation_energy": {"meV_per_%_of_biaxial_strain": {"(0 0 1)": {"HSE06": -360, "DD-r²SCAN": -376, "r²SCAN": -348}}, "meV_per_%_of_strain_under_uniaxial_stress": {"[1 0 0]": {"HSE06": -51, "DD-r²SCAN": -51, "r²SCAN": -45}}}}], "levels": [{"transition": "(0/-2)", "notes": ["These charges' lowest forms are different centres, on unlike sites, along unlike axes or with their parts exchanged. So this level and its shifts hold only if the defect can move from one to the other."], "above_the_valence_band_eV": {"HSE06": 1.16, "DD-r²SCAN": 1.46, "r²SCAN": 0.35}, "growth_of_its_distance_from_the_valence_band_meV_per_GPa": {"HSE06": 7, "DD-r²SCAN": 9, "r²SCAN": 8}, "growth_of_its_distance_from_the_conduction_band_meV_per_GPa": {"HSE06": 4, "DD-r²SCAN": 5, "r²SCAN": 5}}], "agreement_of_the_methods": "Each of the defect's volumes and slopes has 3 methods. Of the 9 that aren't close to zero, they agree on every sign, and their range is a median 7% of the largest size. They agree on the order of the charges' volumes.", "series_in_HSE06": {"hydrostatic_pressure": {"volume_change_%": [-1.5, 0.0, 1.5], "pressure_GPa": [3.38, 0.0, -3.06], "band_gap_eV": [5.668, 5.627, 5.598], "charge_0": {"change_in_formation_energy_meV": [388, 0, -378], "mean_distance_from_Y_to_its_5_nearest_O_Å": [2.188, 2.201, 2.214], "mean_distance_from_La_to_its_7_nearest_O_Å": [2.395, 2.405, 2.416]}, "charge_-2": {"change_in_formation_energy_meV": [446, 0, -423], "mean_distance_from_La_to_its_7_nearest_O_Å": [2.359, 2.371, 2.383], "mean_distance_from_Y_to_its_6_nearest_O_Å": [2.235, 2.246, 2.257]}, "(0/-2)_between_different_centres_above_the_valence_band_eV": [1.188, 1.159, 1.137]}, "biaxial_strain_on_(0 0 1)": {"strain_%": [-2.0, -1.0, 0.0, 1.0, 2.0], "stress_GPa": [-10.21, -4.89, 0.0, 4.36, 8.01], "volume_change_per_unit_strain": 1.42, "band_gap_eV": [5.648, 5.638, 5.627, 5.625, 5.643], "rise_of_the_valence_top_beyond_its_mean_slope_meV": [0, -1, 0, -4, -19], "charge_0": {"change_in_formation_energy_meV": [626, 315, 0, -307, -590], "mean_distance_from_Y_to_its_5_nearest_O_Å": [2.177, 2.189, 2.201, 2.213, 2.226], "mean_distance_from_La_to_its_7_nearest_O_Å": [2.386, 2.395, 2.405, 2.416, 2.427]}, "charge_-2": {"change_in_formation_energy_meV": [735, 370, 0, -351, -659], "mean_distance_from_La_to_its_7_nearest_O_Å": [2.351, 2.361, 2.371, 2.382, 2.393], "mean_distance_from_Y_to_its_6_nearest_O_Å": [2.231, 2.239, 2.246, 2.254, 2.261]}, "(0/-2)_between_different_centres_above_the_valence_band_eV": [1.213, 1.187, 1.159, 1.137, 1.125]}, "uniaxial_stress_along_[1 0 0]": {"strain_%": [-1.0, 0.0, 1.0], "stress_GPa": [-3.24, 0.0, 2.98], "volume_change_per_unit_strain": 0.55, "band_gap_eV": [5.607, 5.627, 5.648], "charge_0": {"change_in_formation_energy_meV": [111, 0, -109], "mean_distance_from_Y_to_its_5_nearest_O_Å": [2.196, 2.201, 2.205], "mean_distance_from_La_to_its_7_nearest_O_Å": [2.404, 2.405, 2.407]}, "charge_-2": {"change_in_formation_energy_meV": [54, 0, -51], "mean_distance_from_La_to_its_7_nearest_O_Å": [2.368, 2.371, 2.374], "mean_distance_from_Y_to_its_6_nearest_O_Å": [2.244, 2.246, 2.248]}, "(0/-2)_between_different_centres_above_the_valence_band_eV": [1.13, 1.159, 1.188]}}, "run_times": ["HSE06 relaxation and search for lower states of the perfect supercell, in the DFT code (144 atoms): 38 s on one H100.", "HSE06 relaxation and search for lower states, in the DFT code, 2 runs (144 atoms): 41 to 43 s each on one H100.", "HSE06 relaxations and searches for lower states under strain of the perfect supercell, in the DFT code, 2 runs (144 atoms): 71 to 140 s each on one H200.", "HSE06 relaxations and searches for lower states under strain of the perfect supercell, in the DFT code (144 atoms): 72 s on one H100.", "HSE06 relaxations and searches for lower states under strain, in the DFT code, 2 runs (144 atoms): 276 to 289 s each on one H100.", "DD-r²SCAN relaxation and search for lower states of the perfect supercell, in the DFT code (144 atoms): 51 s on one H100.", "DD-r²SCAN relaxation and search for lower states, in the DFT code, 2 runs (144 atoms): 58 to 71 s each on one H100.", "r²SCAN relaxation and search for lower states of the perfect supercell, in the DFT code (144 atoms): 185 s on 8 vCPUs (AMD EPYC).", "r²SCAN relaxation and search for lower states, in the DFT code, 2 runs (144 atoms): 377 to 550 s each on 8 vCPUs (AMD EPYC 9755)."]}